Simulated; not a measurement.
{"series": "On oxides, a metal atom takes 3 Cl and then 1 TMEDA", "what_changes": "the surface", "about": "These values are gathered from the members' own records, and the series may have further members that aren't given here. A pair of members is compared in the methods that have both. The methods disagree on it if two put it in opposite orders, each by more than any stated margin, and it's otherwise too close to tell if one is within that margin. Signs are counted likewise. A percentage is null where the mean size is within the margin. Agreement between methods doesn't show that they're right.", "quantities": [{"quantity": "the energy to take up the last ligand, in eV", "methods_and_checks": ["A model of a step in thermal atomic layer etching. Materials and reagents are varied systematically, so this pair needn't be a known or workable etch. Each value is the energy of its equation's right side less the left, so a large positive one is a very unfavourable step. What isn't in square brackets is a gas. Each gas is the one written molecule, though some would condense or form dimers, as those of Al and Ga do strongly. Plane-wave PAW DFT, with no zero-point terms. Learned potentials proposed the structures, r²SCAN+rVV10 converged them, and any other method is a single point on those. RPBE has no dispersion term, so can put a state that dispersion binds, as it does a large adsorbed molecule, far too high. This sort of step hasn't been checked against measurements on surfaces. With two or more ligands on the atom, one search alone can miss a far lower form. "], "members": [{"member": "bare amorphous Al₂O₃", "note": "[Al with 3 Cl, 3 H] + TMEDA → [Al with 3 Cl and 1 TMEDA, 3 H]. With 3 Cl, 1 proton lies under the surface, and no way there was calculated. So that state's energy isn't that of binding on top. With 3 Cl, 1 of the surface's own O has changed site. That state's energy includes this, on which the methods can differ much. With 3 Cl, the Al atom has moved 2.4 Å from its site. With 3 Cl and 1 TMEDA, 1 proton lies under the surface, and no way there was calculated. So that state's energy isn't that of binding on top. With 3 Cl and 1 TMEDA, 1 of the surface's own O has changed site. That state's energy includes this, on which the methods can differ much. With 3 Cl and 1 TMEDA, the Al atom has moved 2.4 Å from its site, and is already partly removed. TMEDA is tetramethylethylenediamine. By a learned potential, the surface with 3 Cl on its Al atom and 3 H on its O atoms is metastable by about 0.7 eV. Its own record lists a doubt.", "r²SCAN+rVV10": -1.13, "HSE06-D3(BJ)": -1.08, "rev-vdW-DF2": -0.97, "ωB97M-V": -1.33}, {"member": "bare bixbyite In₂O₃(111)", "note": "[In with 3 Cl, 3 H] + TMEDA → [In with 3 Cl and 1 TMEDA, 3 H]. With 3 Cl, 3 of the surface's own O have changed site. That state's energy includes this, on which the methods can differ much. With 3 Cl, a ligand is mainly bonded to a neighbouring In atom. With 3 Cl and 1 TMEDA, the In atom has moved 5.4 Å from its site, and is already partly removed. TMEDA is tetramethylethylenediamine. By a learned potential, the surface with 3 Cl on its In atom and 3 H on its O atoms is metastable by about 1.0 eV. Its own record lists a doubt.", "r²SCAN+rVV10": -1.2, "HSE06-D3(BJ)": -1.24, "rev-vdW-DF2": -1.25, "ωB97M-V": -1.25}, {"member": "bare bixbyite Y₂O₃(111)", "note": "[Y with 3 Cl, 3 H] + TMEDA → [Y with 3 Cl and 1 TMEDA, 3 H]. With 3 Cl, 3 of the surface's own O have changed site. That state's energy includes this, on which the methods can differ much. With 3 Cl and 1 TMEDA, 1 Cl lies under the surface, and no way there was calculated. So that state's energy isn't that of binding on top. With 3 Cl and 1 TMEDA, 2 of the surface's own O have changed site. That state's energy includes this, on which the methods can differ much. TMEDA is tetramethylethylenediamine. By a learned potential, the surface with 3 Cl on its Y atom and 3 H on its O atoms is metastable by about 0.7 eV.", "r²SCAN+rVV10": -0.77, "HSE06-D3(BJ)": -0.78, "rev-vdW-DF2": -0.69, "RPBE": 0.46, "ωB97M-V": -1.04}, {"member": "bare hexagonal La₂O₃(0001)", "note": "One of its states wasn't found as a sound minimum, though it may have one."}, {"member": "bare α-Al₂O₃(0001)", "note": "[Al with 3 Cl, 3 H] + TMEDA → [Al with 3 Cl and 1 TMEDA, 3 H]. With 3 Cl, the Al atom has moved 5.6 Å from its site. With 3 Cl and 1 TMEDA, the Al atom has moved 5.0 Å from its site, and is already partly removed. In r²SCAN+rVV10 the last TMEDA's uptake costs energy. Only forms that hold it on this Al atom were counted, so that state may be a forced one, whose energy includes the cost of opening the site, or a lower form was missed. The bonds that tie the atom to the surface fall from 3 to 1. TMEDA is tetramethylethylenediamine. By a learned potential, the surface with 3 Cl and 1 TMEDA on its Al atom and 3 H on its O atoms is metastable by about 2.8 eV.", "r²SCAN+rVV10": 0.21, "HSE06-D3(BJ)": 0.16, "rev-vdW-DF2": 0.3, "RPBE": 1.72, "ωB97M-V": 0.08}, {"member": "bare β-Ga₂O₃(010)", "note": "[Ga with 3 Cl, 3 H] + TMEDA → [Ga with 3 Cl and 1 TMEDA, 3 H]. With 3 Cl, 1 of the surface's own O has changed site. That state's energy includes this, on which the methods can differ much. With 3 Cl, the Ga atom has moved 3.7 Å from its site, and is already partly removed. With 3 Cl and 1 TMEDA, 1 of the surface's own O has changed site. That state's energy includes this, on which the methods can differ much. With 3 Cl and 1 TMEDA, the Ga atom has moved 4.3 Å from its site, and is already partly removed. TMEDA is tetramethylethylenediamine. By a learned potential, the surface with 3 Cl and 1 TMEDA on its Ga atom and 3 H on its O atoms is metastable by about 0.4 eV. The whole face can rebuild to a lower form.", "r²SCAN+rVV10": -1.64, "HSE06-D3(BJ)": -1.46, "rev-vdW-DF2": -1.34, "RPBE": 0.66, "ωB97M-V": -1.73}]}, {"quantity": "the energy for the atom to leave with its ligands, in eV", "methods_and_checks": ["A model of a step in thermal atomic layer etching. Materials and reagents are varied systematically, so this pair needn't be a known or workable etch. Each value is the energy of its equation's right side less the left, so a large positive one is a very unfavourable step. What isn't in square brackets is a gas. Each gas is the one written molecule, though some would condense or form dimers, as those of Al and Ga do strongly. Plane-wave PAW DFT, with no zero-point terms. Learned potentials proposed the structures, r²SCAN+rVV10 converged them, and any other method is a single point on those. RPBE has no dispersion term, so can put a state that dispersion binds, as it does a large adsorbed molecule, far too high. This sort of step hasn't been checked against measurements on surfaces. With two or more ligands on the atom, one search alone can miss a far lower form. "], "members": [{"member": "bare amorphous Al₂O₃", "note": "[Al with 3 Cl and 1 TMEDA, 3 H] → [vacancy, 3 H] + AlCl₃(TMEDA). With 3 Cl and 1 TMEDA, 1 proton lies under the surface, and no way there was calculated. So that state's energy isn't that of binding on top. With 3 Cl and 1 TMEDA, 1 of the surface's own O has changed site. That state's energy includes this, on which the methods can differ much. With 3 Cl and 1 TMEDA, the Al atom has moved 2.4 Å from its site, and is already partly removed. Around the vacancy, 1 of the surface's own O has changed site. That state's energy includes this, on which the methods can differ much. By a learned potential, the surface with 3 Cl and 1 TMEDA on its Al atom and 3 H on its O atoms is metastable by about 0.6 eV. Its own record lists a doubt.", "r²SCAN+rVV10": 2.5, "HSE06-D3(BJ)": 2.59, "rev-vdW-DF2": 2.22, "RPBE": 0.06, "ωB97M-V": 2.74}, {"member": "bare bixbyite In₂O₃(111)", "note": "[In with 3 Cl and 1 TMEDA, 3 H] → [vacancy, 3 H] + InCl₃(TMEDA). With 3 Cl and 1 TMEDA, the In atom has moved 5.4 Å from its site, and is already partly removed. By a learned potential, the surface with 3 Cl and 1 TMEDA on its In atom and 3 H on its O atoms is metastable by about 0.8 eV. Its own record lists a doubt.", "r²SCAN+rVV10": 3.12, "HSE06-D3(BJ)": 3.12, "rev-vdW-DF2": 2.55, "RPBE": 0.6, "ωB97M-V": 3.19}, {"member": "bare bixbyite Y₂O₃(111)", "note": "[Y with 3 Cl and 1 TMEDA, 3 H] → [vacancy, 3 H] + YCl₃(TMEDA). With 3 Cl and 1 TMEDA, 1 Cl lies under the surface, and no way there was calculated. So that state's energy isn't that of binding on top. With 3 Cl and 1 TMEDA, 2 of the surface's own O have changed site. That state's energy includes this, on which the methods can differ much. By a learned potential, the surface with 3 Cl and 1 TMEDA on its Y atom and 3 H on its O atoms is metastable by about 0.6 eV.", "r²SCAN+rVV10": 6.1, "HSE06-D3(BJ)": 6.29, "rev-vdW-DF2": 5.44, "RPBE": 2.89, "ωB97M-V": 6.57}, {"member": "bare hexagonal La₂O₃(0001)", "note": "One of its states wasn't found as a sound minimum, though it may have one."}, {"member": "bare α-Al₂O₃(0001)", "note": "[Al with 3 Cl and 1 TMEDA, 3 H] → [vacancy, 3 H] + AlCl₃(TMEDA). With 3 Cl and 1 TMEDA, the Al atom has moved 5.0 Å from its site, and is already partly removed. In r²SCAN+rVV10 the last TMEDA's uptake costs energy. Only forms that hold it on this Al atom were counted, so that state may be a forced one, whose energy includes the cost of opening the site, or a lower form was missed. The bonds that tie the atom to the surface fall from 3 to 1. By a learned potential, the surface with 3 Cl and 1 TMEDA on its Al atom and 3 H on its O atoms is metastable by about 2.8 eV.", "r²SCAN+rVV10": 3.53, "HSE06-D3(BJ)": 3.83, "rev-vdW-DF2": 3.25, "RPBE": 1.49, "ωB97M-V": 3.58}, {"member": "bare β-Ga₂O₃(010)", "note": "[Ga with 3 Cl and 1 TMEDA, 3 H] → [vacancy, 3 H] + GaCl₃(TMEDA). With 3 Cl and 1 TMEDA, 1 of the surface's own O has changed site. That state's energy includes this, on which the methods can differ much. With 3 Cl and 1 TMEDA, the Ga atom has moved 4.3 Å from its site, and is already partly removed. Around the vacancy, 1 of the surface's own O has changed site. That state's energy includes this, on which the methods can differ much. By a learned potential, the surface with 3 Cl and 1 TMEDA on its Ga atom and 3 H on its O atoms is metastable by about 0.4 eV. The whole face can rebuild to a lower form.", "r²SCAN+rVV10": 3.75, "HSE06-D3(BJ)": 3.66, "rev-vdW-DF2": 3.01, "RPBE": 0.28, "ωB97M-V": 3.71}], "agreement": {"margin": 0.03, "all methods but RPBE": {"on_each_member's_sign": {"agree": 5, "disagree": 0}, "on_each_pair's_order": {"agree": 9, "disagree": 1}}, "all methods": {"on_each_member's_sign": {"agree": 5, "disagree": 0}, "on_each_pair's_order": {"agree": 8, "disagree": 2}}, "HSE06-D3(BJ) against r²SCAN+rVV10": {"on_each_member's_sign": {"agree": 5, "disagree": 0}, "on_each_pair's_order": {"agree": 9, "disagree": 1}, "mean_difference": 0.098, "mean_absolute_difference_as_percent_of_the_mean_size": 3.5, "mean_absolute_difference_in_changes_between_members_as_percent_of_their_mean_size": 12.4}, "rev-vdW-DF2 against r²SCAN+rVV10": {"on_each_member's_sign": {"agree": 5, "disagree": 0}, "on_each_pair's_order": {"agree": 9, "disagree": 1}, "mean_difference": -0.506, "mean_absolute_difference_as_percent_of_the_mean_size": 13.3, "mean_absolute_difference_in_changes_between_members_as_percent_of_their_mean_size": 16.6}, "ωB97M-V against r²SCAN+rVV10": {"on_each_member's_sign": {"agree": 5, "disagree": 0}, "on_each_pair's_order": {"agree": 10, "disagree": 0}, "mean_difference": 0.158, "mean_absolute_difference_as_percent_of_the_mean_size": 4.6, "mean_absolute_difference_in_changes_between_members_as_percent_of_their_mean_size": 15.5}, "RPBE against r²SCAN+rVV10": {"on_each_member's_sign": {"agree": 5, "disagree": 0}, "on_each_pair's_order": {"agree": 8, "disagree": 2}, "mean_difference": -2.74, "mean_absolute_difference_as_percent_of_the_mean_size": 72.0, "mean_absolute_difference_in_changes_between_members_as_percent_of_their_mean_size": 46.4}}}, {"quantity": "the energy of the whole removal from this site, in eV", "methods_and_checks": ["A model of a step in thermal atomic layer etching. Materials and reagents are varied systematically, so this pair needn't be a known or workable etch. Each value is the energy of its equation's right side less the left, so a large positive one is a very unfavourable step. What isn't in square brackets is a gas. Each gas is the one written molecule, though some would condense or form dimers, as those of Al and Ga do strongly. Plane-wave PAW DFT, with no zero-point terms. Learned potentials proposed the structures, r²SCAN+rVV10 converged them, and any other method is a single point on those. RPBE has no dispersion term, so can put a state that dispersion binds, as it does a large adsorbed molecule, far too high. This sort of step hasn't been checked against measurements on surfaces. With two or more ligands on the atom, one search alone can miss a far lower form. "], "members": [{"member": "bare amorphous Al₂O₃", "note": "[surface] + 3 HCl + TMEDA → [vacancy, 3 H] + AlCl₃(TMEDA). Around the vacancy, 1 of the surface's own O has changed site. That state's energy includes this, on which the methods can differ much. Its own record lists a doubt.", "r²SCAN+rVV10": -4.01, "HSE06-D3(BJ)": -3.86, "rev-vdW-DF2": -3.6, "RPBE": -2.68, "ωB97M-V": -3.91}, {"member": "bare bixbyite In₂O₃(111)", "note": "[surface] + 3 HCl + TMEDA → [vacancy, 3 H] + InCl₃(TMEDA). Its own record lists a doubt.", "r²SCAN+rVV10": -3.32, "HSE06-D3(BJ)": -3.31, "rev-vdW-DF2": -3.02, "RPBE": -2.48, "ωB97M-V": -3.33}, {"member": "bare bixbyite Y₂O₃(111)", "note": "[surface] + 3 HCl + TMEDA → [vacancy, 3 H] + YCl₃(TMEDA).", "r²SCAN+rVV10": -2.7, "HSE06-D3(BJ)": -2.62, "rev-vdW-DF2": -2.4, "RPBE": -2.23, "ωB97M-V": -2.62}, {"member": "bare hexagonal La₂O₃(0001)", "note": "[surface] + 3 HCl + TMEDA → [vacancy, 3 H] + LaCl₃(TMEDA).", "r²SCAN+rVV10": -3.23, "HSE06-D3(BJ)": -3.19, "rev-vdW-DF2": -2.94, "RPBE": -3.03, "ωB97M-V": -3.23}, {"member": "bare α-Al₂O₃(0001)", "note": "[surface] + 3 HCl + TMEDA → [vacancy, 3 H] + AlCl₃(TMEDA).", "r²SCAN+rVV10": -3.29, "HSE06-D3(BJ)": -3.05, "rev-vdW-DF2": -2.91, "RPBE": -2.12, "ωB97M-V": -3.19}, {"member": "bare β-Ga₂O₃(010)", "note": "[surface] + 3 HCl + TMEDA → [vacancy, 3 H] + GaCl₃(TMEDA). Around the vacancy, 1 of the surface's own O has changed site. That state's energy includes this, on which the methods can differ much. The whole face can rebuild to a lower form.", "r²SCAN+rVV10": -5.62, "HSE06-D3(BJ)": -5.59, "rev-vdW-DF2": -5.2, "RPBE": -4.72, "ωB97M-V": -5.6}], "agreement": {"margin": 0.03, "all methods but RPBE": {"on_each_member's_sign": {"agree": 6, "disagree": 0}, "on_each_pair's_order": {"agree": 13, "disagree": 1, "too_close_to_tell": 1}}, "all methods": {"on_each_member's_sign": {"agree": 6, "disagree": 0}, "on_each_pair's_order": {"agree": 10, "disagree": 4, "too_close_to_tell": 1}}, "HSE06-D3(BJ) against r²SCAN+rVV10": {"on_each_member's_sign": {"agree": 6, "disagree": 0}, "on_each_pair's_order": {"agree": 13, "disagree": 1, "too_close_to_tell": 1}, "mean_difference": 0.0917, "mean_absolute_difference_as_percent_of_the_mean_size": 2.5, "mean_absolute_difference_in_changes_between_members_as_percent_of_their_mean_size": 9.1}, "rev-vdW-DF2 against r²SCAN+rVV10": {"on_each_member's_sign": {"agree": 6, "disagree": 0}, "on_each_pair's_order": {"agree": 13, "disagree": 0, "too_close_to_tell": 2}, "mean_difference": 0.35, "mean_absolute_difference_as_percent_of_the_mean_size": 9.5, "mean_absolute_difference_in_changes_between_members_as_percent_of_their_mean_size": 6.2}, "ωB97M-V against r²SCAN+rVV10": {"on_each_member's_sign": {"agree": 6, "disagree": 0}, "on_each_pair's_order": {"agree": 13, "disagree": 1, "too_close_to_tell": 1}, "mean_difference": 0.0483, "mean_absolute_difference_as_percent_of_the_mean_size": 1.4, "mean_absolute_difference_in_changes_between_members_as_percent_of_their_mean_size": 5.4}, "RPBE against r²SCAN+rVV10": {"on_each_member's_sign": {"agree": 6, "disagree": 0}, "on_each_pair's_order": {"agree": 10, "disagree": 4, "too_close_to_tell": 1}, "mean_difference": 0.818, "mean_absolute_difference_as_percent_of_the_mean_size": 22.1, "mean_absolute_difference_in_changes_between_members_as_percent_of_their_mean_size": 46.0}}}, {"quantity": "the energy of the whole removal from the bulk crystal, in eV", "methods_and_checks": ["A model of a step in thermal atomic layer etching. Materials and reagents are varied systematically, so this pair needn't be a known or workable etch. Each value is the energy of its equation's right side less the left, so a large positive one is a very unfavourable step. What isn't in square brackets is a gas. Each gas is the one written molecule, though some would condense or form dimers, as those of Al and Ga do strongly. Plane-wave PAW DFT, with no zero-point terms. Learned potentials proposed the structures, r²SCAN+rVV10 converged them, and any other method is a single point on those. RPBE has no dispersion term, so can put a state that dispersion binds, as it does a large adsorbed molecule, far too high. This sort of step hasn't been checked against measurements on surfaces. With two or more ligands on the atom, one search alone can miss a far lower form. "], "members": [{"member": "bare bixbyite In₂O₃(111)", "note": "[In's share of the crystal] + 3 HCl + TMEDA → InCl₃(TMEDA) + 1.5 H₂O. It doesn't depend on the face. Its own record lists a doubt.", "r²SCAN+rVV10": -2.09, "HSE06-D3(BJ)": -2.17, "rev-vdW-DF2": -2.1, "RPBE": -2.17, "ωB97M-V": -2.15}, {"member": "bare bixbyite Y₂O₃(111)", "note": "[Y's share of the crystal] + 3 HCl + TMEDA → YCl₃(TMEDA) + 1.5 H₂O. It doesn't depend on the face.", "r²SCAN+rVV10": -1.29, "HSE06-D3(BJ)": -1.22, "rev-vdW-DF2": -1.16, "RPBE": -1.35, "ωB97M-V": -1.25}, {"member": "bare hexagonal La₂O₃(0001)", "note": "[La's share of the crystal] + 3 HCl + TMEDA → LaCl₃(TMEDA) + 1.5 H₂O. It doesn't depend on the face.", "r²SCAN+rVV10": -1.7, "HSE06-D3(BJ)": -1.62, "rev-vdW-DF2": -1.55, "RPBE": -1.93, "ωB97M-V": -1.66}, {"member": "bare α-Al₂O₃(0001)", "note": "[Al's share of the crystal] + 3 HCl + TMEDA → AlCl₃(TMEDA) + 1.5 H₂O. It doesn't depend on the face.", "r²SCAN+rVV10": -0.36, "HSE06-D3(BJ)": -0.29, "rev-vdW-DF2": -0.34, "RPBE": -0.42, "ωB97M-V": -0.36}, {"member": "bare β-Ga₂O₃(010)", "note": "[Ga's share of the crystal] + 3 HCl + TMEDA → GaCl₃(TMEDA) + 1.5 H₂O. It doesn't depend on the face.", "r²SCAN+rVV10": -1.64, "HSE06-D3(BJ)": -1.72, "rev-vdW-DF2": -1.68, "RPBE": -1.8, "ωB97M-V": -1.66}], "agreement": {"margin": 0.03, "all methods but RPBE": {"on_each_member's_sign": {"agree": 5, "disagree": 0}, "on_each_pair's_order": {"agree": 9, "disagree": 1}}, "all methods": {"on_each_member's_sign": {"agree": 5, "disagree": 0}, "on_each_pair's_order": {"agree": 9, "disagree": 1}}, "HSE06-D3(BJ) against r²SCAN+rVV10": {"on_each_member's_sign": {"agree": 5, "disagree": 0}, "on_each_pair's_order": {"agree": 9, "disagree": 1}, "mean_difference": 0.012, "mean_absolute_difference_as_percent_of_the_mean_size": 5.4, "mean_absolute_difference_in_changes_between_members_as_percent_of_their_mean_size": 12.1}, "rev-vdW-DF2 against r²SCAN+rVV10": {"on_each_member's_sign": {"agree": 5, "disagree": 0}, "on_each_pair's_order": {"agree": 9, "disagree": 1}, "mean_difference": 0.05, "mean_absolute_difference_as_percent_of_the_mean_size": 4.9, "mean_absolute_difference_in_changes_between_members_as_percent_of_their_mean_size": 13.4}, "ωB97M-V against r²SCAN+rVV10": {"on_each_member's_sign": {"agree": 5, "disagree": 0}, "on_each_pair's_order": {"agree": 9, "disagree": 0, "too_close_to_tell": 1}, "mean_difference": 0.0, "mean_absolute_difference_as_percent_of_the_mean_size": 2.3, "mean_absolute_difference_in_changes_between_members_as_percent_of_their_mean_size": 6.7}, "RPBE against r²SCAN+rVV10": {"on_each_member's_sign": {"agree": 5, "disagree": 0}, "on_each_pair's_order": {"agree": 10, "disagree": 0}, "mean_difference": -0.118, "mean_absolute_difference_as_percent_of_the_mean_size": 8.3, "mean_absolute_difference_in_changes_between_members_as_percent_of_their_mean_size": 11.4}}}]}